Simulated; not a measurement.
{"material": "Cmcm BaZnOS(010) on P2₁2₁2₁ As₂O₅(100)", "family": "junctions of semiconductors and insulators", "design": {"substrate": "As2O5", "film": "BaZnOS", "fit": 1}, "method": "One abrupt interface between two stoichiometric slabs in vacuum, at 0 K, with the film strained to the substrate. Indices are on the axes of each space group's standard setting. Each crystal was relaxed beforehand in r²SCAN+rVV10 in VASP. The learned potential PET-MAD ranked its faces and endings, and with D3 chose the arrangement, and but for magnetic metals and some other magnets set the film's thinning and inner displacements and each slab's far face, which DFT holds as they are. r²SCAN+rVV10 in our DFT code (PAW, 480 eV, dipole correction) relaxed up to 6 Å on each side of the interface, and the same atoms of each slab alone, for up to three pairs of endings. The values are those of the pair with the highest work of separation less the cost of its two cuts, which is the potential's less what the bare slabs gain in DFT. Band edges are those of the unstrained bulk crystals in HSE06, plus any spin–orbit shift from r²SCAN in VASP, lined up by the atoms' potentials in each slab's middle, and followed to the interface along any field there.", "check_against_measurements": {"summary": "The valence offsets were compared with published measurements on 103 pairs, whatever face was measured, and the conduction offsets on 40, many of them derived from measured gaps. They were 0.91 and 0.93 eV off (root mean square). Half of the valence offsets were within 0.38 eV, but 19 missed by over 1 eV, and the worst by 3.9 eV. Sorted afterwards, those with a face that is said to be made neutral by a partly filled plane, or with a warning of a field, did no better than predicting no change, and those with a gap of over 6 eV were about 1.2 eV off. The work and the dipole are unchecked. About a fifth of the library was added after this comparison: most of its magnets, ordered alloys and semimetals, every crystal of over 24 atoms, and those with Pr, Nd or a noble gas.", "properties": {"valence offset": {"bar": "missed, with a mean error in a change of 0.92 eV, against a bar of 0.35 and 1.76 for predicting no change", "least_change_taken_as_resolved": "0.95 eV"}, "conduction offset": {"bar": "missed, with a mean error in a change of 0.70 eV, against a bar of 0.35 and 1.42 for predicting no change", "least_change_taken_as_resolved": "0.95 eV"}}}, "known_limit": "Our DFT code often warns that a k-mesh, which is shifted off Γ, lacks the crystal's symmetry. For 107 bulk crystals with that warning, the HSE06 gaps were within 0.1 eV of VASP's. Its effect on the slabs is untested.", "warnings": ["Only those faces of As₂O₅ that have small cells were tried, so it may have one of lower energy.", "Nothing tests how far the two crystals would react in time, or whether this interface could be grown. Other faces, endings or oxygen contents can give very different values."], "caution": "Some of these results are doubtful; see the notes after them.", "substrate": {"formula": "As2O5", "space_group": "P2_12_12_1", "lattice_lengths_A": [4.635, 8.477, 8.655], "face": "(100)", "cells_in_the_ending": 1, "outer_planes_before_relaxing": "O, O₂ at 0.8 Å, As₂O at 1.2 Å, O at 1.4 Å (the cut goes through a plane of As₂O₃, and leaves it partly filled, with As₂O₂)", "on_the_relaxed_bare_face": "each element's outermost atom lies at a depth of 0.0 Å for O and 1.2 Å for As", "hse06_gap_eV": 3.79, "r2scan_rvv10_gap_without_spin_orbit_coupling_eV": 2.52, "spin_orbit_coupling_included": true, "bare_ionisation_energy_eV": 9.82, "bare_electron_affinity_eV": 6.04}, "film": {"formula": "BaZnOS", "space_group": "Cmcm", "lattice_lengths_A": [3.932, 12.838, 6.094], "face": "(010)", "cells_in_the_ending": 1, "outer_planes_before_relaxing": "S, BaZn at 1.2 Å, O₂ at 2.5 Å", "on_the_relaxed_bare_face": "each element's outermost atom lies at a depth of 0.0 Å for S, 1.1 Å for Zn, 1.1 Å for Ba and 2.4 Å for O", "note": "The lattice lengths are the unstrained crystal's, and the bare levels the strained film's.", "hse06_gap_eV": 3.38, "r2scan_rvv10_gap_without_spin_orbit_coupling_eV": 2.62, "spin_orbit_coupling_included": true, "bare_ionisation_energy_eV": 6.22, "bare_electron_affinity_eV": 2.84}, "fit": "6 cells of BaZnOS(010) on 2 of As₂O₅(100), with [100] along [011], in 146.7 Å² and 368 atoms; the film is strained by +3.0% and −0.9% in the plane and −1.1% along its normal", "values": {"valence_offset_eV": 2.8, "conduction_offset_eV": 2.39, "work_of_separation_J_per_m2": 0.94, "shortest_distance_across_A": 1.73, "interface_dipole_eV": -0.8, "alignment": "staggered (type II), with the lower conduction edge in As₂O₅ and the higher valence edge in BaZnOS"}, "standard_errors": {}, "definitions": {"valence_offset_eV": "The film's valence edge less the substrate's.", "conduction_offset_eV": "The film's conduction edge less the substrate's.", "work_of_separation_J_per_m2": "The energy to part the interface into two relaxed slabs, with the film still strained.", "shortest_distance_across_A": "The shortest distance between an atom of the substrate and one of the film.", "interface_dipole_eV": "How far joining raises the film's levels against the substrate's, from where a common vacuum level puts them."}, "search": ["the learned potential PET-MAD, with D3's dispersion, relaxed 48 placings of 3 pairs of endings, and has a work of separation of 1.06 J/m² for this one", "As₂O₅ ends, before relaxing and in one cell of its face, in O, O₂ at 0.8 Å, As₂O at 1.2 Å, O at 1.4 Å (the cut goes through a plane of As₂O₃, and leaves it partly filled, with As₂O₂)", "BaZnOS ends, before relaxing and in one cell of its face, in S, BaZn at 1.2 Å, O₂ at 2.5 Å"], "other_endings": [], "bonding": "shortest distance across 1.73 Å (S–O, the film's atom first); contacts within 1.17 times their covalent radii and 0.7 Å of both atoms' shortest: S–O 1.4 per nm² at 1.73–1.74 Å, Ba–O 6.1 per nm² at 2.48–3.13 Å, Ba–As 1.4 per nm² at 3.31–3.63 Å", "structure": {"cell_A": [[8.477, 8.655, 0.0], [-8.477, 8.655, 0.0], [0.0, 0.0, 51.2]], "symbols": "O O O As As O O O O As As O O O O O O As As O O O O As As O O O O O O As As O O O O As As O O O O O O As As O O O O As As O O O O O O As As O O O O As As O O O O O O As As O O O O As As O O O O O O As As O O O O As As O O O O O O As As O O O O As As O O O O O O As As O O O O As As O O O O O O As As O O O O As As O O O O O O As As O O O O As As O O O O O O As As O O O O As As O O O O O O As As O O O O As As O O O O O O As As O O O O As As O O O O O O As As O O O O As As O O O O O O As As O O O O As As O O O S Ba Zn O O Zn Ba S S Ba Zn O O Zn Ba S S Ba Zn O O Zn Ba S S Ba Zn O O Zn Ba S S Ba Zn O O Zn Ba S S Ba Zn O O Zn Ba S S Ba Zn O O Zn Ba S S Ba Zn O O Zn Ba S S Ba Zn O O Zn Ba S S Ba Zn O O Zn Ba S S Ba Zn O O Zn Ba S S Ba Zn O O Zn Ba S S Ba Zn O O Zn Ba S S Ba Zn O O Zn Ba S S Ba Zn O O Zn Ba S S Ba Zn O O Zn Ba S S Ba Zn O O Zn Ba S S Ba Zn O O Zn Ba S", "substrate_atoms": 224, "positions_from_the_learned_potential_A": [[-1.02, 10.87, 6.54], [-6.88, 9.89, 7.44], [-4.13, 9.82, 7.49], [-2.92, 13.67, 7.81], [-0.15, 1.66, 7.78], [1.89, 8.5, 7.64], [8.01, 8.76, 8.5], [-4.19, 12.56, 8.41], [-1.6, 13.29, 8.89], [-4.0, 10.85, 8.72], [1.03, 7.98, 9.14], [4.97, 6.49, 8.76], [0.09, 2.74, 9.11], [-2.4, 10.74, 9.38], [2.28, 6.63, 9.39], [-0.15, 15.47, 9.72], [-5.18, 10.81, 10.0], [-1.33, 11.99, 10.1], [3.88, 6.78, 10.01], [-7.05, 9.05, 10.38], [4.11, 8.43, 10.36], [-0.05, 13.03, 10.98], [-2.7, 12.57, 11.15], [-0.28, 14.68, 11.23], [-5.51, 9.56, 11.25], [-0.95, 10.68, 11.33], [4.02, 5.79, 11.37], [-1.89, 15.09, 11.59], [1.92, 2.17, 12.06], [-4.03, 10.09, 12.17], [0.96, 6.45, 12.27], [-2.95, 13.81, 12.39], [0.28, 1.87, 12.45], [2.69, 8.3, 12.52], [0.04, 0.21, 12.73], [-4.2, 12.78, 13.21], [-1.56, 13.35, 13.42], [-3.96, 11.11, 13.51], [1.29, 7.8, 13.54], [5.16, 6.54, 13.6], [0.18, 2.88, 13.78], [-2.33, 10.83, 13.93], [2.33, 6.5, 14.33], [-0.18, 15.86, 14.48], [-5.16, 10.87, 14.66], [-1.29, 12.13, 14.72], [3.96, 6.78, 14.75], [-6.92, 9.02, 14.84], [4.2, 8.45, 15.04], [-0.04, 13.19, 15.53], [-2.68, 12.61, 15.74], [-0.28, 14.85, 15.83], [-5.53, 9.51, 15.86], [-0.92, 10.77, 15.91], [4.06, 5.78, 16.1], [-1.91, 15.13, 16.25], [1.91, 2.15, 16.64], [-4.06, 10.1, 16.79], [0.92, 6.44, 16.98], [-2.95, 13.84, 17.03], [0.28, 1.87, 17.06], [2.68, 8.29, 17.15], [0.04, 0.21, 17.36], [-4.2, 12.78, 17.85], [-1.56, 13.35, 18.05], [-3.96, 11.11, 18.14], [1.29, 7.8, 18.17], [5.16, 6.54, 18.23], [0.18, 2.88, 18.41], [-2.33, 10.83, 18.56], [2.33, 6.5, 18.96], [-0.18, 15.86, 19.11], [-5.16, 10.87, 19.29], [-1.29, 12.13, 19.35], [3.96, 6.78, 19.38], [-6.92, 9.02, 19.47], [4.2, 8.45, 19.68], [-0.04, 13.18, 20.18], [-2.65, 12.58, 20.42], [-0.27, 14.84, 20.44], [-5.55, 9.5, 20.48], [-0.89, 10.75, 20.56], [4.05, 5.73, 20.69], [-1.91, 15.13, 20.8], [1.89, 2.14, 21.34], [-4.11, 10.06, 21.53], [0.81, 6.38, 21.69], [-2.95, 13.89, 21.62], [0.26, 1.84, 21.73], [2.66, 8.21, 21.7], [0.03, 0.17, 21.91], [-4.12, 12.8, 22.52], [-1.5, 13.5, 22.68], [-3.75, 11.15, 22.75], [1.33, 7.74, 22.77], [5.15, 6.61, 22.76], [0.15, 2.66, 23.24], [-2.13, 10.93, 23.02], [2.37, 6.48, 23.54], [-0.09, 16.05, 23.86], [-4.69, 10.99, 24.21], [-0.94, 12.36, 23.84], [4.02, 6.65, 24.01], [-6.78, 9.19, 23.9], [4.22, 8.33, 24.36], [0.39, 13.46, 24.38], [-1.59, 11.92, 25.28], [-0.08, 14.93, 25.19], [-5.53, 9.6, 24.99], [4.23, 5.58, 25.21], [-1.6, 14.71, 25.81], [1.56, 6.45, 26.16], [-1.02, 2.21, 6.54], [1.59, 9.89, 7.44], [4.35, 9.82, 7.49], [-2.92, 5.02, 7.81], [-0.15, 10.32, 7.78], [-6.59, 8.5, 7.64], [-0.46, 8.76, 8.5], [4.28, 12.56, 8.41], [-1.6, 4.63, 8.89], [4.47, 10.85, 8.72], [-7.45, 7.98, 9.14], [-3.51, 6.49, 8.76], [0.09, 11.39, 9.11], [6.08, 10.74, 9.38], [-6.2, 6.63, 9.39], [-0.15, 6.82, 9.72], [3.3, 10.81, 10.0], [-1.33, 3.34, 10.1], [-4.6, 6.78, 10.01], [1.43, 9.05, 10.38], [-4.37, 8.43, 10.36], [-0.05, 4.38, 10.98], [-2.7, 3.91, 11.15], [-0.28, 6.02, 11.23], [2.97, 9.56, 11.25], [-0.95, 2.02, 11.33], [-4.46, 5.79, 11.37], [-1.89, 6.43, 11.59], [1.92, 10.83, 12.06], [4.45, 10.09, 12.17], [0.96, 15.1, 12.27], [-2.95, 5.15, 12.39], [0.28, 10.52, 12.45], [-5.79, 8.3, 12.52], [0.04, 8.86, 12.73], [4.28, 12.78, 13.21], [-1.56, 4.7, 13.42], [4.52, 11.11, 13.51], [-7.19, 7.8, 13.54], [-3.31, 6.54, 13.6], [0.18, 11.54, 13.78], [6.15, 10.83, 13.93], [-6.15, 6.5, 14.33], [-0.18, 7.21, 14.48], [3.31, 10.87, 14.66], [-1.29, 3.48, 14.72], [-4.52, 6.78, 14.75], [1.56, 9.02, 14.84], [-4.28, 8.45, 15.04], [-0.04, 4.53, 15.53], [-2.68, 3.96, 15.74], [-0.28, 6.2, 15.83], [2.95, 9.51, 15.86], [-0.92, 2.11, 15.91], [-4.42, 5.78, 16.1], [-1.91, 6.48, 16.25], [1.91, 10.81, 16.64], [4.42, 10.1, 16.79], [0.92, 15.09, 16.98], [-2.95, 5.18, 17.03], [0.28, 10.53, 17.06], [-5.79, 8.29, 17.15], [0.04, 8.86, 17.36], [4.28, 12.78, 17.85], [-1.56, 4.7, 18.05], [4.52, 11.11, 18.14], [-7.19, 7.8, 18.17], [-3.31, 6.54, 18.23], [0.18, 11.54, 18.41], [6.15, 10.83, 18.56], [-6.15, 6.5, 18.96], [-0.18, 7.21, 19.11], [3.31, 10.87, 19.29], [-1.29, 3.48, 19.35], [-4.52, 6.78, 19.38], [1.56, 9.02, 19.47], [-4.28, 8.45, 19.68], [-0.06, 4.55, 20.17], [-2.71, 3.97, 20.35], [-0.31, 6.21, 20.45], [2.94, 9.49, 20.47], [-0.94, 2.17, 20.62], [-4.42, 5.84, 20.8], [-1.94, 6.5, 20.89], [1.92, 10.75, 21.31], [4.4, 10.06, 21.49], [0.87, 15.04, 21.67], [-2.95, 5.17, 21.64], [0.29, 10.44, 21.69], [-5.82, 8.21, 21.73], [0.02, 8.79, 22.02], [4.34, 12.75, 22.53], [-1.48, 4.7, 22.58], [4.6, 11.09, 22.8], [-7.21, 7.8, 22.77], [-3.24, 6.45, 23.05], [0.32, 11.39, 23.12], [6.23, 10.82, 23.16], [-6.08, 6.56, 23.69], [-0.05, 7.24, 24.0], [3.59, 10.89, 24.15], [-1.25, 3.59, 23.89], [-4.47, 6.82, 24.1], [1.64, 9.06, 23.97], [-4.19, 8.46, 24.46], [0.23, 4.52, 24.62], [-2.27, 3.82, 25.16], [0.06, 6.09, 25.22], [2.97, 9.43, 25.01], [-4.18, 5.99, 25.63], [-1.09, 6.3, 26.38], [0.9, 15.55, 26.39], [-1.14, 14.65, 44.66], [5.21, 8.15, 43.51], [0.27, 16.09, 43.53], [7.67, 8.53, 42.24], [1.36, 14.98, 42.26], [3.8, 6.71, 40.96], [-1.14, 14.65, 40.93], [5.21, 8.16, 39.81], [0.27, 16.09, 38.36], [6.62, 9.6, 37.25], [-1.15, 14.65, 37.16], [6.27, 7.07, 35.91], [-0.09, 13.57, 35.9], [5.21, 8.16, 34.65], [-2.56, 13.21, 34.56], [6.63, 9.6, 33.46], [-1.18, 14.65, 32.01], [5.24, 8.18, 30.89], [0.33, 16.11, 30.92], [7.75, 8.52, 29.65], [1.43, 15.04, 29.62], [3.82, 6.83, 28.37], [-1.04, 14.75, 28.34], [5.15, 8.29, 27.33], [3.1, 10.32, 44.66], [0.97, 12.48, 43.51], [4.51, 11.76, 43.53], [3.43, 12.86, 42.24], [5.59, 10.65, 42.26], [-0.44, 11.04, 40.96], [3.09, 10.32, 40.93], [0.97, 12.48, 39.81], [4.51, 11.76, 38.36], [2.39, 13.93, 37.25], [3.09, 10.32, 37.16], [2.03, 11.4, 35.91], [4.15, 9.24, 35.9], [0.97, 12.49, 34.65], [1.68, 8.88, 34.56], [2.39, 13.93, 33.46], [3.13, 10.36, 32.02], [0.96, 12.51, 30.89], [4.61, 11.87, 30.82], [3.58, 12.9, 29.52], [5.64, 10.71, 29.65], [-0.42, 11.05, 28.35], [3.1, 10.35, 28.47], [1.08, 12.35, 27.24], [-3.97, 11.76, 44.66], [2.39, 5.27, 43.51], [-2.55, 13.21, 43.53], [4.85, 5.64, 42.24], [-1.47, 12.1, 42.26], [0.98, 3.83, 40.96], [-3.97, 11.77, 40.93], [2.39, 5.27, 39.81], [-2.56, 13.2, 38.36], [3.8, 6.71, 37.25], [-3.97, 11.76, 37.16], [3.44, 4.19, 35.91], [-2.91, 10.68, 35.9], [2.39, 5.27, 34.65], [-5.38, 10.32, 34.56], [3.8, 6.71, 33.46], [-3.99, 11.73, 32.02], [2.39, 5.21, 30.83], [-2.66, 13.12, 30.69], [4.79, 5.56, 29.46], [-1.35, 12.2, 29.65], [0.82, 3.71, 28.34], [-3.42, 12.45, 26.75], [2.24, 5.32, 27.26], [0.27, 7.43, 44.66], [-1.85, 9.59, 43.51], [1.68, 8.88, 43.53], [0.61, 9.97, 42.24], [2.77, 7.77, 42.26], [-3.26, 8.15, 40.96], [0.27, 7.44, 40.93], [-1.85, 9.6, 39.81], [1.68, 8.88, 38.36], [-0.44, 11.04, 37.25], [0.27, 7.44, 37.16], [-0.8, 8.51, 35.91], [1.33, 6.36, 35.9], [-1.85, 9.6, 34.65], [-1.15, 5.99, 34.56], [-0.44, 11.04, 33.46], [0.21, 7.4, 32.05], [-1.9, 9.68, 30.83], [1.66, 8.86, 30.95], [0.61, 9.94, 29.69], [2.69, 7.77, 29.68], [-3.2, 8.24, 28.32], [0.15, 7.51, 28.44], [-1.86, 9.65, 27.25], [-6.79, 8.88, 44.66], [-0.44, 2.38, 43.51], [-5.38, 10.32, 43.53], [2.02, 2.76, 42.24], [-4.3, 9.21, 42.26], [6.63, 9.6, 40.96], [-6.8, 8.88, 40.93], [-0.44, 2.39, 39.81], [-5.38, 10.32, 38.36], [0.97, 3.83, 37.25], [-6.8, 8.88, 37.16], [0.62, 1.3, 35.91], [-5.74, 7.8, 35.9], [-0.44, 2.39, 34.65], [0.27, 16.09, 34.56], [0.97, 3.83, 33.46], [-6.76, 8.9, 32.07], [-0.45, 2.38, 30.92], [-5.35, 10.35, 30.67], [1.93, 2.81, 29.65], [-4.53, 8.97, 29.54], [6.68, 9.62, 28.36], [-6.86, 8.81, 28.2], [-0.35, 2.23, 27.11], [-2.55, 4.55, 44.66], [-4.68, 6.71, 43.51], [-1.14, 5.99, 43.53], [-2.22, 7.09, 42.24], [-0.06, 4.88, 42.26], [2.39, 13.92, 40.96], [-2.56, 4.55, 40.93], [-4.68, 6.71, 39.81], [-1.14, 5.99, 38.36], [-3.27, 8.16, 37.25], [-2.56, 4.55, 37.16], [-3.62, 5.63, 35.91], [-1.5, 3.47, 35.9], [-4.68, 6.72, 34.65], [4.51, 11.76, 34.56], [-3.26, 8.16, 33.46], [-2.54, 4.55, 32.15], [-4.64, 6.69, 30.89], [-1.24, 5.92, 30.82], [-2.25, 7.08, 29.61], [-0.22, 4.87, 29.54], [2.34, 13.86, 28.3], [-2.45, 4.49, 27.77], [-4.66, 6.75, 27.09]], "relaxed_positions_A": [[-1.02, 10.87, 6.54], [-6.88, 9.89, 7.44], [-4.13, 9.82, 7.49], [-2.92, 13.67, 7.81], [-0.15, 1.66, 7.78], [1.89, 8.5, 7.64], [8.01, 8.76, 8.5], [-4.19, 12.56, 8.41], [-1.6, 13.29, 8.89], [-4.0, 10.85, 8.72], [1.03, 7.98, 9.14], [4.97, 6.49, 8.76], [0.09, 2.74, 9.11], [-2.4, 10.74, 9.38], [2.28, 6.63, 9.39], [-0.15, 15.47, 9.72], [-5.18, 10.81, 10.0], [-1.33, 11.99, 10.1], [3.88, 6.78, 10.01], [-7.05, 9.05, 10.38], [4.11, 8.43, 10.36], [-0.05, 13.03, 10.98], [-2.7, 12.57, 11.15], [-0.28, 14.68, 11.23], [-5.51, 9.56, 11.25], [-0.95, 10.68, 11.33], [4.02, 5.79, 11.37], [-1.89, 15.09, 11.59], [1.92, 2.17, 12.06], [-4.03, 10.09, 12.17], [0.96, 6.45, 12.27], [-2.95, 13.81, 12.39], [0.28, 1.87, 12.45], [2.69, 8.3, 12.52], [0.04, 0.21, 12.73], [-4.2, 12.78, 13.21], [-1.56, 13.35, 13.42], [-3.96, 11.11, 13.51], [1.29, 7.8, 13.54], [5.16, 6.54, 13.6], [0.18, 2.88, 13.78], [-2.33, 10.83, 13.93], [2.33, 6.5, 14.33], [-0.18, 15.86, 14.48], [-5.16, 10.87, 14.66], [-1.29, 12.13, 14.72], [3.96, 6.78, 14.75], [-6.92, 9.02, 14.84], [4.2, 8.45, 15.04], [-0.04, 13.19, 15.53], [-2.68, 12.61, 15.74], [-0.28, 14.85, 15.83], [-5.53, 9.51, 15.86], [-0.92, 10.77, 15.91], [4.06, 5.78, 16.1], [-1.91, 15.13, 16.25], [1.91, 2.15, 16.64], [-4.06, 10.1, 16.79], [0.92, 6.44, 16.98], [-2.95, 13.84, 17.03], [0.28, 1.87, 17.06], [2.68, 8.29, 17.15], [0.04, 0.21, 17.36], [-4.2, 12.78, 17.85], [-1.56, 13.35, 18.05], [-3.96, 11.11, 18.14], [1.29, 7.8, 18.17], [5.16, 6.54, 18.23], [0.18, 2.88, 18.41], [-2.33, 10.83, 18.56], [2.33, 6.5, 18.96], [-0.18, 15.86, 19.11], [-5.16, 10.87, 19.29], [-1.29, 12.13, 19.35], [3.96, 6.78, 19.38], [-6.92, 9.02, 19.47], [4.2, 8.45, 19.68], [-0.03, 13.19, 20.14], [-2.66, 12.59, 20.39], [-0.28, 14.85, 20.45], [-5.55, 9.5, 20.5], [-0.88, 10.75, 20.55], [4.05, 5.72, 20.67], [-1.92, 15.12, 20.79], [1.88, 2.14, 21.31], [-4.12, 10.06, 21.5], [0.83, 6.38, 21.65], [-2.95, 13.87, 21.63], [0.26, 1.83, 21.73], [2.66, 8.2, 21.7], [0.04, 0.17, 21.89], [-4.12, 12.77, 22.48], [-1.48, 13.46, 22.61], [-3.75, 11.12, 22.75], [1.33, 7.72, 22.8], [5.16, 6.56, 22.77], [0.15, 2.66, 23.22], [-2.14, 10.88, 23.0], [2.39, 6.44, 23.48], [-0.12, 16.02, 23.81], [-4.75, 10.97, 24.17], [-0.96, 12.39, 23.86], [4.02, 6.59, 24.03], [-6.78, 9.16, 23.91], [4.22, 8.28, 24.34], [0.36, 13.47, 24.37], [-1.72, 11.99, 25.24], [-0.1, 14.95, 25.18], [-5.5, 9.56, 24.99], [4.22, 5.49, 25.2], [-1.62, 14.76, 25.78], [1.6, 6.45, 26.07], [-1.02, 2.21, 6.54], [1.59, 9.89, 7.44], [4.35, 9.82, 7.49], [-2.92, 5.02, 7.81], [-0.15, 10.32, 7.78], [-6.59, 8.5, 7.64], [-0.46, 8.76, 8.5], [4.28, 12.56, 8.41], [-1.6, 4.63, 8.89], [4.47, 10.85, 8.72], [-7.45, 7.98, 9.14], [-3.51, 6.49, 8.76], [0.09, 11.39, 9.11], [6.08, 10.74, 9.38], [-6.2, 6.63, 9.39], [-0.15, 6.82, 9.72], [3.3, 10.81, 10.0], [-1.33, 3.34, 10.1], [-4.6, 6.78, 10.01], [1.43, 9.05, 10.38], [-4.37, 8.43, 10.36], [-0.05, 4.38, 10.98], [-2.7, 3.91, 11.15], [-0.28, 6.02, 11.23], [2.97, 9.56, 11.25], [-0.95, 2.02, 11.33], [-4.46, 5.79, 11.37], [-1.89, 6.43, 11.59], [1.92, 10.83, 12.06], [4.45, 10.09, 12.17], [0.96, 15.1, 12.27], [-2.95, 5.15, 12.39], [0.28, 10.52, 12.45], [-5.79, 8.3, 12.52], [0.04, 8.86, 12.73], [4.28, 12.78, 13.21], [-1.56, 4.7, 13.42], [4.52, 11.11, 13.51], [-7.19, 7.8, 13.54], [-3.31, 6.54, 13.6], [0.18, 11.54, 13.78], [6.15, 10.83, 13.93], [-6.15, 6.5, 14.33], [-0.18, 7.21, 14.48], [3.31, 10.87, 14.66], [-1.29, 3.48, 14.72], [-4.52, 6.78, 14.75], [1.56, 9.02, 14.84], [-4.28, 8.45, 15.04], [-0.04, 4.53, 15.53], [-2.68, 3.96, 15.74], [-0.28, 6.2, 15.83], [2.95, 9.51, 15.86], [-0.92, 2.11, 15.91], [-4.42, 5.78, 16.1], [-1.91, 6.48, 16.25], [1.91, 10.81, 16.64], [4.42, 10.1, 16.79], [0.92, 15.09, 16.98], [-2.95, 5.18, 17.03], [0.28, 10.53, 17.06], [-5.79, 8.29, 17.15], [0.04, 8.86, 17.36], [4.28, 12.78, 17.85], [-1.56, 4.7, 18.05], [4.52, 11.11, 18.14], [-7.19, 7.8, 18.17], [-3.31, 6.54, 18.23], [0.18, 11.54, 18.41], [6.15, 10.83, 18.56], [-6.15, 6.5, 18.96], [-0.18, 7.21, 19.11], [3.31, 10.87, 19.29], [-1.29, 3.48, 19.35], [-4.52, 6.78, 19.38], [1.56, 9.02, 19.47], [-4.28, 8.45, 19.68], [-0.05, 4.56, 20.13], [-2.71, 3.98, 20.33], [-0.31, 6.21, 20.45], [2.94, 9.48, 20.49], [-0.93, 2.17, 20.6], [-4.42, 5.82, 20.77], [-1.95, 6.49, 20.87], [1.89, 10.74, 21.31], [4.39, 10.06, 21.49], [0.89, 15.04, 21.63], [-2.95, 5.16, 21.65], [0.27, 10.44, 21.72], [-5.81, 8.21, 21.72], [0.02, 8.78, 22.02], [4.34, 12.72, 22.51], [-1.47, 4.67, 22.54], [4.62, 11.06, 22.82], [-7.21, 7.78, 22.77], [-3.25, 6.41, 23.03], [0.3, 11.39, 23.14], [6.25, 10.8, 23.15], [-6.09, 6.54, 23.63], [-0.05, 7.2, 23.95], [3.6, 10.85, 24.15], [-1.24, 3.6, 23.9], [-4.48, 6.79, 24.09], [1.65, 9.02, 24.0], [-4.19, 8.44, 24.4], [0.23, 4.52, 24.6], [-2.31, 3.86, 25.11], [0.07, 6.09, 25.23], [3.0, 9.38, 25.05], [-4.22, 5.97, 25.6], [-1.08, 6.31, 26.38], [0.93, 15.59, 26.32], [-1.14, 14.69, 44.67], [5.21, 8.2, 43.52], [0.27, 16.13, 43.55], [7.67, 8.57, 42.25], [1.36, 15.03, 42.27], [3.8, 6.76, 40.98], [-1.14, 14.69, 40.95], [5.21, 8.2, 39.82], [0.27, 16.13, 38.37], [6.62, 9.64, 37.27], [-1.15, 14.69, 37.18], [6.27, 7.12, 35.92], [-0.09, 13.61, 35.92], [5.21, 8.2, 34.66], [-2.56, 13.25, 34.57], [6.63, 9.64, 33.47], [-1.2, 14.69, 31.94], [5.24, 8.25, 30.96], [0.32, 16.15, 30.92], [7.73, 8.56, 29.62], [1.41, 15.08, 29.58], [3.83, 6.91, 28.38], [-1.03, 14.82, 28.36], [5.12, 8.38, 27.27], [3.1, 10.36, 44.67], [0.97, 12.52, 43.52], [4.51, 11.81, 43.55], [3.43, 12.9, 42.25], [5.59, 10.7, 42.27], [-0.44, 11.08, 40.98], [3.09, 10.37, 40.95], [0.97, 12.53, 39.82], [4.51, 11.81, 38.37], [2.39, 13.97, 37.27], [3.09, 10.37, 37.18], [2.03, 11.44, 35.92], [4.15, 9.28, 35.92], [0.97, 12.53, 34.66], [1.68, 8.92, 34.57], [2.39, 13.97, 33.47], [3.13, 10.42, 31.99], [0.94, 12.55, 30.94], [4.62, 11.92, 30.83], [3.6, 12.95, 29.51], [5.66, 10.8, 29.61], [-0.4, 11.07, 28.32], [3.1, 10.4, 28.52], [1.12, 12.35, 27.18], [-3.97, 11.81, 44.67], [2.39, 5.31, 43.52], [-2.55, 13.25, 43.55], [4.85, 5.69, 42.25], [-1.47, 12.14, 42.27], [0.98, 3.87, 40.98], [-3.97, 11.81, 40.95], [2.39, 5.32, 39.82], [-2.56, 13.25, 38.37], [3.8, 6.76, 37.27], [-3.97, 11.81, 37.18], [3.44, 4.23, 35.92], [-2.91, 10.73, 35.92], [2.39, 5.32, 34.66], [-5.38, 10.37, 34.57], [3.8, 6.76, 33.47], [-3.97, 11.77, 31.96], [2.39, 5.24, 30.86], [-2.66, 13.16, 30.65], [4.82, 5.54, 29.32], [-1.36, 12.28, 29.53], [0.8, 3.71, 28.31], [-3.39, 12.5, 27.01], [2.22, 5.38, 27.28], [0.27, 7.48, 44.67], [-1.85, 9.64, 43.52], [1.68, 8.92, 43.55], [0.61, 10.01, 42.25], [2.77, 7.81, 42.27], [-3.26, 8.2, 40.98], [0.27, 7.48, 40.95], [-1.85, 9.64, 39.82], [1.68, 8.92, 38.37], [-0.44, 11.08, 37.27], [0.27, 7.48, 37.18], [-0.8, 8.56, 35.92], [1.33, 6.4, 35.92], [-1.85, 9.64, 34.66], [-1.15, 6.04, 34.57], [-0.44, 11.09, 33.47], [0.22, 7.42, 32.01], [-1.87, 9.69, 30.91], [1.66, 8.9, 30.96], [0.6, 9.97, 29.69], [2.72, 7.82, 29.7], [-3.16, 8.3, 28.33], [0.16, 7.55, 28.45], [-1.85, 9.68, 27.19], [-6.79, 8.92, 44.67], [-0.44, 2.43, 43.52], [-5.38, 10.36, 43.55], [2.02, 2.8, 42.25], [-4.3, 9.26, 42.27], [6.63, 9.64, 40.98], [-6.8, 8.92, 40.95], [-0.44, 2.43, 39.82], [-5.38, 10.36, 38.37], [0.97, 3.87, 37.27], [-6.8, 8.92, 37.18], [0.62, 1.35, 35.92], [-5.74, 7.84, 35.92], [-0.44, 2.43, 34.66], [0.27, 16.14, 34.57], [0.97, 3.87, 33.47], [-6.76, 8.95, 32.02], [-0.44, 2.43, 30.97], [-5.32, 10.39, 30.64], [1.95, 2.83, 29.59], [-4.53, 8.98, 29.52], [6.68, 9.68, 28.34], [-6.86, 8.85, 28.25], [-0.35, 2.25, 27.02], [-2.55, 4.59, 44.67], [-4.68, 6.75, 43.52], [-1.14, 6.04, 43.55], [-2.22, 7.13, 42.25], [-0.06, 4.93, 42.27], [2.39, 13.97, 40.98], [-2.56, 4.6, 40.95], [-4.68, 6.76, 39.82], [-1.14, 6.04, 38.37], [-3.27, 8.2, 37.27], [-2.56, 4.6, 37.18], [-3.62, 5.67, 35.92], [-1.5, 3.51, 35.92], [-4.68, 6.76, 34.66], [4.51, 11.81, 34.57], [-3.26, 8.2, 33.47], [-2.54, 4.6, 32.14], [-4.65, 6.73, 30.94], [-1.23, 5.95, 30.82], [-2.23, 7.09, 29.58], [-0.23, 4.88, 29.51], [2.34, 13.88, 28.31], [-2.46, 4.52, 27.89], [-4.64, 6.78, 27.08]], "largest_force_eV_per_A": 0.147}, "notes_on_the_results": {"warnings": ["As₂O₅'s bare levels, and so the dipole, are those of its partly filled plane, and may be far from a real surface's. So may the line-up, where the crystals hardly bond.", "The joined cell has rearranged, moving an atom of O in As₂O₅ by 1.2 Å and an atom of Ba in BaZnOS by 1.5 Å, and another search could end elsewhere."]}, "run_times": ["structure search with the learned potential PET-MAD and D3 (368 atoms): 2,190 s on 16 vCPUs (AMD EPYC).", "r²SCAN+rVV10 potentials and edges of a bulk crystal in our DFT code, 2 runs (8 to 28 atoms): 7 to 23 s each on 16 vCPUs (Intel Xeon).", "HSE06 band edges of a bulk crystal in our DFT code (28 atoms): 14 s on 60 vCPUs (AMD EPYC).", "HSE06 band edges of a bulk crystal in our DFT code (8 atoms): 10 s on 16 vCPUs (AMD EPYC).", "r²SCAN+rVV10 relaxation of a slab in our DFT code, 3 runs (144 to 368 atoms): 122 to 3,179 s each on 16 vCPUs (AMD EPYC, Intel Xeon).", "r²SCAN+rVV10 single point of a slab in our DFT code, 3 runs (144 to 368 atoms): 119 to 913 s each on 16 vCPUs (AMD EPYC, Intel Xeon)."]}